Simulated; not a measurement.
{"film": "amorphous InGaZnO₄ of low density (5.24 g/cm³)", "defect": "one added O", "method": "Plane-wave PAW DFT in our DFT code, at the one k-point (¼, ¼, ¼) and at the film's own fixed lattice. r²SCAN found the structures, with the middle of a smooth cutoff at 330 eV in the searches and then at 540 eV. HSE06, DD-PBE0 and HISS are single points at those structures, at 510 eV. DD-PBE0 has 1/ε∞ = 0.307 of exact exchange, by the film's calculated ε∞, and HISS is a double range-separated hybrid. An even number of electrons was relaxed without spin, and then tested for a lower magnetic state in r²SCAN, but in the hybrids only at a peroxide's saddles with a narrow gap. \"HSE06, relaxed\" is no single point, but has each structure converged again in HSE06. At each charge DFT relaxed starting structures about the site. Where a first round of those gave a form of the wanted sort, with an even number of electrons, a learned potential proposed more. The lowest form of that sort was taken, which needn't be the lowest in the cell. Where hops were searched, it then settled, step by step, into any lower minimum that it reaches with its charge kept, either over less than 0.2 eV or, if that minimum is no hop away, by a way no higher than its lowest hop. The film wasn't annealed about it. At −2 the added O is an oxide ion like the rest, and is taken to be the one that is left over when all O are matched to the perfect film's sites by the least movement. At 0 two O are bonded, as a peroxide. The first starts lay within about 3.5 Å of the chosen O, and were followed wherever they relaxed to. The charge −1, which has one hole within 4.2 Å of the added O, was searched from their forms. A single hole counts as trapped if two atoms have at least 0.45 of its spin in r²SCAN, by Hirshfeld's moments. r²SCAN tends to spread a hole, and to distort the film too little about it. It may find none where a hybrid would, and the hybrids' single points may bind one too weakly. That, or a missed form, would make the correlation energy U too low. So a hole was also relaxed in HSE06 directly, with the metals pushed back from one O near the defect, and the spin set there. It began from r²SCAN's lowest minimum, or from the form with no hole, and r²SCAN's starts may include its result. In \"HSE06, relaxed\", levels and comparisons between sites take the lower of the two forms, unless that hole went over 4.2 Å away. Where it's over 0.1 eV the lower, those comparisons leave out the other methods' values that involve this charge, as a film's means always do. They leave out those values in every method where HSE06's hole didn't stay at the defect, and r²SCAN's lies over 0.2 eV above one that spread or went elsewhere. A hop moves the defect by over 1.5 Å, or changes which anions are bonded to each other. It keeps its charge all the way, and in r²SCAN has a barrier back of at least 0.15 eV. Ways on which the charge leaves for a band weren't aimed at, and don't count. An oxide ion often moves by pushing on the next, so any O within 3 Å of it may make that move. But where the spare's own place moves no more than 1.5 Å, it's called a rearrangement, and isn't ranked among the ion's hops. A peroxide's paths were searched without spin, so a lower one on which its two holes part would be missed. A hop's barrier is r²SCAN's highest saddle over the start, with no zero-point energy or correction for images. Where it has several, those within 0.1 eV of that one were tested too, and some lower ones, as where its prefactor is large. So was every saddle at which a peroxide's bond is over 1.6 Å long, or shared with a third O, as the hybrids raise those. Its rate adds the waiting time over any of them that lengthens the wait by a quarter or more in some method. An untested one may still be the slowest. A rate is along that one way, and counts no time in any minimum but the start. A hop's end may fall further. A single hop may be undone, so these aren't the activation energies of diffusion. Rates are from harmonic transition-state theory with quantum modes and no thermal expansion, times Skodje and Truhlar's tunnelling factor for a parabolic barrier. A prefactor is one saddle's rate divided by exp(−barrier/kT), so it includes the zero-point energy, which the barrier leaves out. Every method's rate has r²SCAN's prefactor, in which any other mode within 15 cm⁻¹ of zero counts as 15. A hop is a site's lowest of its sort in r²SCAN, even where the defect would sooner ionise. A site has no value where none of that sort was converged, and may have none where its search suggests a lower one, so those that have one needn't be typical. Nor has it one in a method in which the hop is shallow, with a filled level at its start or a counted saddle over the conduction edge or within 0.3 eV of it. Of a site's hops that end with the same sort of bonds among anions, only the lowest counts, and none does where a lower way was left unjoined. Two sites that lead to one form and hop count once. Each quantity is over the sites that have it in all the methods shown, if there are at least four, and a method that lacks over a fifth of its sites isn't shown. Any groups are by the metals about the defect's anion at the start.", "film's_making": "The film is modelled by 8 cubic, periodic and stoichiometric cells of 168 atoms, with no surface and no hydrogen of their own. A learned potential cooled each from a melt, at 10 K/ps from 1,900 to 700 K, in a swollen box that it then released, which left it less dense, with wider voids. r²SCAN relaxed the cells to zero pressure, though a cube keeps a shear stress of about 1 GPa, and aged them: it put a vacancy (neutral, and +2) or a proton at each O, or a hydride beside each metal atom, relaxed, undid that and relaxed again, and kept any form that was over 0.04 eV lower with no O–O or metal–metal bond. A wider search can still find lower ones. A sputtered or ALD film isn't made so, and its structure may differ.", "known_errors": {"hops": "At 14 sites of seven such defects in two compositions, r²SCAN's search was repeated with about twice the starts and paths. Two, of F and Cl in an O's place, found lower starts and hadn't ended. Of the others' 14 lowest barriers, eight stayed within 0.05 eV, and six fell, by 3 to 23%, so a lower hop is often missed. Converged again in cells four times as large, in r²SCAN at the lower cutoff, 13 barriers moved by 0.06 eV (root mean square; 4% of their mean), and one of them by about 20%. Another, which moves 26 atoms, didn't converge there. At the same structures, 94 r²SCAN barriers, none of them O₂'s, differed in VASP by 0.05 eV (root mean square; 4% of their mean), and the oxide ion's by 9%. Against the RPA at the same structures, 131 barriers of F, Cl, N₂ and the oxide ion differed by 8% in r²SCAN, 4% in HSE06, 5% in DD-PBE0 and 14% in HISS (root mean squares, over their mean of 1.3 eV). But 31 of a peroxide were on average 5% under the RPA's in r²SCAN, and 28% over it in HSE06, 33% in DD-PBE0 and 55% in HISS. These defects' prefactors weren't tested, and nor was the harmonic approximation."}, "lab_check": {"hops": "We know of no measured barrier or rate that is surely this defect's, so these values are unchecked."}, "density_g/cm³": 5.24, "sites": "16 in 8 cells, each an O that was chosen at random, apart from its cell's others", "sites_at_which_a_hop_was_found,_by_charge": {"−2": 16, "0": 16}, "the barrier of the lowest hop found at charge −2 (the spare oxide ion moves on), in eV": {"sites": 10, "mean": {"r²SCAN": 0.79, "HSE06": 0.85, "DD-PBE0": 0.87, "HISS": 0.91, "HSE06, relaxed": 0.86}, "standard_deviation": {"r²SCAN": 0.35, "HSE06": 0.37, "DD-PBE0": 0.39, "HISS": 0.44, "HSE06, relaxed": 0.38}, "least": {"r²SCAN": 0.21, "HSE06": 0.23, "DD-PBE0": 0.22, "HISS": 0.16, "HSE06, relaxed": 0.25}, "most": {"r²SCAN": 1.23, "HSE06": 1.3, "DD-PBE0": 1.33, "HISS": 1.41, "HSE06, relaxed": 1.32}, "note": "Those that have it needn't be typical."}, "log10 of the rate per second of the lowest hop found at charge −2 (the spare oxide ion moves on), at 100 °C": {"sites": 10, "mean": {"r²SCAN": 1.9, "HSE06": 1.2, "DD-PBE0": 0.9, "HISS": 0.3, "HSE06, relaxed": 1.1}, "standard_deviation": {"r²SCAN": 4.6, "HSE06": 4.8, "DD-PBE0": 5.0, "HISS": 5.7, "HSE06, relaxed": 4.9}}, "log10 of the rate per second of the lowest hop found at charge −2 (the spare oxide ion moves on), at 250 °C": {"sites": 10, "mean": {"r²SCAN": 5.0, "HSE06": 4.5, "DD-PBE0": 4.3, "HISS": 3.9, "HSE06, relaxed": 4.4}, "standard_deviation": {"r²SCAN": 3.2, "HSE06": 3.4, "DD-PBE0": 3.6, "HISS": 4.0, "HSE06, relaxed": 3.5}}, "log10 of the rate per second of the lowest hop found at charge −2 (the spare oxide ion moves on), at 400 °C": {"sites": 10, "mean": {"r²SCAN": 6.7, "HSE06": 6.3, "DD-PBE0": 6.1, "HISS": 5.8, "HSE06, relaxed": 6.2}, "standard_deviation": {"r²SCAN": 2.5, "HSE06": 2.6, "DD-PBE0": 2.8, "HISS": 3.1, "HSE06, relaxed": 2.7}}, "the barrier of the lowest hop found at charge 0 (the O–O bond passes to another pair of O), in eV": {"sites": 16, "mean": {"r²SCAN": 1.05, "HSE06": 1.46, "DD-PBE0": 1.59, "HISS": 1.79, "HSE06, relaxed": 1.46}, "standard_deviation": {"r²SCAN": 0.26, "HSE06": 0.28, "DD-PBE0": 0.29, "HISS": 0.3, "HSE06, relaxed": 0.27}, "least": {"r²SCAN": 0.52, "HSE06": 0.99, "DD-PBE0": 1.14, "HISS": 1.39, "HSE06, relaxed": 0.99}, "most": {"r²SCAN": 1.57, "HSE06": 2.12, "DD-PBE0": 2.26, "HISS": 2.51, "HSE06, relaxed": 2.08}, "note": "At 16 of them, in some method and with electrons at the conduction edge, the defect may sooner change its charge."}, "log10 of the rate per second of the lowest hop found at charge 0 (the O–O bond passes to another pair of O), at 100 °C": {"sites": 16, "mean": {"r²SCAN": -0.8, "HSE06": -6.4, "DD-PBE0": -8.1, "HISS": -10.8, "HSE06, relaxed": -6.3}, "standard_deviation": {"r²SCAN": 3.4, "HSE06": 3.6, "DD-PBE0": 3.7, "HISS": 3.9, "HSE06, relaxed": 3.5}}, "log10 of the rate per second of the lowest hop found at charge 0 (the O–O bond passes to another pair of O), at 250 °C": {"sites": 16, "mean": {"r²SCAN": 3.2, "HSE06": -0.8, "DD-PBE0": -2.0, "HISS": -4.0, "HSE06, relaxed": -0.8}, "standard_deviation": {"r²SCAN": 2.4, "HSE06": 2.6, "DD-PBE0": 2.6, "HISS": 2.7, "HSE06, relaxed": 2.4}}, "log10 of the rate per second of the lowest hop found at charge 0 (the O–O bond passes to another pair of O), at 400 °C": {"sites": 16, "mean": {"r²SCAN": 5.4, "HSE06": 2.3, "DD-PBE0": 1.4, "HISS": -0.1, "HSE06, relaxed": 2.3}, "standard_deviation": {"r²SCAN": 1.8, "HSE06": 2.0, "DD-PBE0": 2.0, "HISS": 2.1, "HSE06, relaxed": 1.9}}}